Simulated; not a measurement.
{"formula": "Mg4Rh7Sb6", "space_group": "Im-3m", "property": "plasma frequency and Fermi velocity", "method": {"name": "r²SCAN", "program": "The DFT code and BoltzTraP2 26.3.1", "known_error": "In our tests on 28 metals, its plasma frequencies missed the measured ones by 13% in the median and were mostly too high, most of all in the magnets Fe and FeSn, at 1.7 and 2.6 times the measured."}, "notes": ["BoltzTraP2 interpolated the bands from 84 irreducible k-points. The sums over the Fermi surface are at 300 K, without spin–orbit coupling. The plasma frequency is Drude's, unscreened. All electrons are taken to have one mean free path λ, which isn't calculated. Correlations that make electrons heavier are left out."], "structure": {"cell": {"a": 8.503}, "sites": [["Mg", "8c", 0.25, 0.25, 0.25], ["Rh", "2a", 0, 0, 0], ["Rh", "12d", 0.25, 0, 0.5], ["Sb", "12e", 0.3135, 0, 0]], "relaxed_in": "r²SCAN", "starting_structure": "a guess, made by putting other elements into another crystal's structure, and relaxing or resizing it with learned potentials"}, "values": {"plasma_frequency_eV": 2.44, "rms_fermi_velocity_1e5_m_per_s": 3.78, "resistivity_times_mean_free_path_1e-16_ohm_m2": 34.0}, "ground_state": {"method": "r²SCAN", "program": "dft", "energy_above_hull_meV_per_atom": 36, "magnetic_order": "none"}, "notes_on_the_results": {"notes": ["On their own k-mesh, these sums have 0.29 states per eV and atom at the Fermi level."]}, "run_times": {"this_property": ["r²SCAN single point with band energies (17 atoms, 6×6×6 k-mesh, bands at 20 k-points): 25 s on 4 vCPUs (Intel Xeon).", "r²SCAN single point with band energies, 4 runs (17 atoms, 6×6×6 k-mesh): from 8 s (bands at 35 k-points) to 30 s (bands at 320 k-points) on 16 vCPUs (AMD EPYC), summing to 73 s.", "BoltzTraP2, band interpolation and Boltzmann transport, 3 runs (17 atoms, 5 bands): from 3 s (20 irreducible k-points) to 4 s (84 irreducible k-points) on 4 vCPUs (AMD EPYC), summing to 11 s.", "Together these used 22 vCPU-minutes."]}}